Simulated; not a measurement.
{"reaction": "SiHCl3 + SiF2 → SiHF2SiCl3", "what": "Insertion in the gas: SiF2 inserts into the Si–H bond.", "about": "One reaction of two uncharged molecules in the gas. The first is a precursor for atomic layer or chemical vapour deposition, a fragment of one or the product of its earlier exchanges, and the other a co-reactant, etchant, by-product or radical that it may meet. Such reactions run where doses overlap, and are only analogues of those on a surface. The reaction was listed by rule, so the same pair may react faster in another way, and its molecules may never have been made. Each is taken as a monomer, though some, such as BH3 and many of Al's, dimerise. Formulas show which atoms are joined, and no multiple bonds.", "method": {"program": "PySCF 2.15.1, in Gaussian basis sets with density fitting. Elements beyond Kr have scalar-relativistic core potentials, and lighter ones no relativity.", "search": "The learned potential OrbMol-v2 searched each molecule's shapes, conformers and spins. It sought the path from random guesses with the bonds half made, and by drawing the free molecules together, and followed each saddle down on both sides. Isomers of one complex are taken to interconvert freely.", "structures": "The lowest few forms of each molecule and the lowest path's saddles were relaxed in ωB97X-D3(BJ), in def2-TZVP with def2-SVP on C and H. So were that path's intermediates, and the reactants' complex and the deepest one where the potential binds them by over 34 kJ/mol, in one whole spin. That functional also gave the harmonic vibrations (by finite differences), the dipoles, the Mayer bond orders and the Hirshfeld charges, whose free atoms are spherical, spin-restricted Hartree–Fock ones.", "energies": "Single points on those structures in def2-TZVPD, with no counterpoise correction. ωB97M-V is the main method, and each molecule has the spin that is lowest in it. Open shells are unrestricted, and so is a singlet saddle, pair's complex or molecule with a partly filled d shell, where ωB97X-D3(BJ) finds that lower. Those states were tested for stability only in that functional, from which the others start. The d⁰ molecules of Cr, Ru and Os were tested too, unless a doubt says otherwise, but are taken as open shells only where all four functionals prefer that by 8 kJ/mol or more, since exact exchange favours it. Other singlet molecules are restricted and untested. r²SCAN has no exact exchange, and usually puts barriers too low. Spin–orbit coupling is left out, but for the levels of free O, OH and halogen atoms, which are from separate first-order PBE0 runs in our DFT code.", "CCSD(T)": "On restricted Hartree–Fock orbitals with a frozen core, in def2-TZVPP, plus MP2's change on going to def2-QZVPP. It isn't extrapolated to a complete basis. Transition metals' outer s and p shells, and the d shells of Ga to Br and In to I, are correlated in these valence bases with no counterpoise correction, which overbinds their saddles and complexes (by up to 26 kJ/mol, or 39%, in a few tests in MP2).", "thermal_terms": "Ideal gases at 1 bar, of rigid rotors with unscaled harmonic vibrations, each in one conformer. The entropy of modes under about 100 cm⁻¹ is damped by Grimme's formula. All the methods share these terms.", "rates": "Transition-state theory from the free reactants over each saddle, with Eckart's tunnelling. That is in series with their meeting, as hard spheres 5 Å across, and with the products' parting, by detailed balance with such a meeting (or for a single product, with its falling apart at kT/h). They're forward rates, in the limit of high pressure, with any complex in a steady state. An error of 10 kJ/mol changes one eightfold at 300 °C. The shared entropies' error can be tenfold too, and isn't in the spread."}, "known_errors": ["Against measurements on small molecules, ωB97M-V missed three of our five marks. Its reaction enthalpies are off by 7 kJ/mol on average (8%) in 27 cases with no transition metal, which passed, and by 20 (24%) in 14 with one, which missed. Its 16 rates of abstraction are off threefold on average, which passed. Its 12 other rates are off twentyfold, and their changes between like cases by 106%, which missed. The worst are its only two of transition metals: Ti(NMe2)4 with NH3 is ten million times too slow, for no known reason, and Fe(CO)4 with H2, which changes spin, 20,000 times too fast. Its 20 activation energies are off by 7 kJ/mol (42%), which missed. In that order CCSD(T), which lacks that Ti case, is off by 6%, 16%, elevenfold, eightfold and 21%. Four more cases have no calculated rate. Nearly all the rates are of silanes and germanes, and none is of Mo, W, Ru, Rh or Ir, nor of an exchange between centres, a silylation, an addition to an oxo or a transfer of O.", "In 47 random cases with a rate, most of them small, a separate search from other random starts gave one over ten times higher in 1 (2%), by 300,000 times, and over ten times lower in 2.", "DFT refines only the potential's lowest saddle for a stage, unless that fails. "], "molecules": {"SiHCl3": {"spin": "singlet", "reacting_bonds": ["Si–H 1.47 Å, order 0.94"], "charges_e": ["Si +0.35"], "dipole_D": 0.83, "symmetry_number": 3}, "SiF2": {"spin": "singlet", "dipole_D": 1.09, "symmetry_number": 2}, "SiHF2SiCl3": {"spin": "singlet", "reacting_bonds": ["Si–Si 2.32 Å, order 0.89", "Si–H 1.48 Å, order 0.94"], "charges_e": ["Si +0.26", "Si +0.42"], "dipole_D": 1.07, "symmetry_number": 1}}, "the_parted_bond_in_the_product": "Si–H 3.23 Å, order 0.00", "reaction_enthalpy_at_298_K_kJ_mol": {"ωB97M-V": -98.6, "PW6B95-D3(BJ)": -114.5, "PBE0-D3(BJ)": -131.0, "r²SCAN-D4": -134.4, "CCSD(T)": -113.5, "range": "35.8 kJ/mol, 30% of their mean size", "signs": "agree"}, "of_which_zero_point_kJ_mol": 6.3, "reaction_entropy_at_298_K_J_mol_K": -155.3, "ωB97M-V_reaction_free_energy_at_1_bar_kJ_mol": {"100 °C": -39.7, "200 °C": -23.1, "300 °C": -6.5, "400 °C": 10.1}, "paths": [{"whole_spin": "singlet", "tries": 192, "path": "The lowest found. A lower one may exist.", "stages": [{"saddle_between": "the reactants' complex and the product, by descents in DFT", "imaginary_mode_cm-1": "286i", "enthalpy_over_the_free_reactants_at_298_K_kJ_mol": {"ωB97M-V": 128.7, "PW6B95-D3(BJ)": 107.7, "PBE0-D3(BJ)": 93.6, "r²SCAN-D4": 87.7, "CCSD(T)": 122.6, "range": "41.0 kJ/mol, 38% of their mean size", "signs": "agree"}, "of_which_zero_point_kJ_mol": 1.5, "entropy_at_298_K_J_mol_K": -166.5, "parting": ["Si–H 1.66 Å, order 0.51"], "forming": ["Si–Si 2.32 Å, order 0.90", "Si–H 1.86 Å, order 0.42"], "charge_on_the_first_reactants_atoms_e": -0.06, "structure_Å": "Cl 0.00 0.00 0.00; Si 1.41 1.40 0.53; H 2.62 2.47 0.16; Cl 0.59 2.58 1.96; Cl 2.89 0.17 1.22; F 2.59 2.64 -2.42; Si 1.51 2.85 -1.28; F 1.46 4.42 -1.03"}]}], "rates": {"°C": [100, 200, 300, 400], "log10_rate_constant_cm3_per_molecule_and_s": {"ωB97M-V": [-33.2, -29.3, -26.7, -24.9], "PW6B95-D3(BJ)": [-30.3, -27.0, -24.8, -23.2], "PBE0-D3(BJ)": [-28.3, -25.4, -23.5, -22.1], "r²SCAN-D4": [-27.5, -24.8, -23.0, -21.7], "CCSD(T)": [-32.3, -28.6, -26.1, -24.4], "range": [5.7, 4.5, 3.7, 3.2]}, "ωB97M-V_log10_chance_per_collision": [-23.7, -19.8, -17.3, -15.5], "ωB97M-V_limited_at_300_°C_by": "a saddle", "ωB97M-V_tunnelling_factor_at_the_highest_saddle": [1.1, 1.0, 1.0, 1.0]}, "doubts": ["A single product has to lose its energy in collisions, so at a reactor's low pressure the rate can be far lower, or the product may fall apart in another way."], "run_times": ["search over shapes, conformers and spins, with the learned potential OrbMol-v2, 3 runs (3 to 8 atoms): 10 to 15 s each on 4 vCPUs (AMD EPYC).", "ωB97X-D3(BJ) relaxations and vibrations, and single points in four functionals, in PySCF, 2 runs (5 to 8 atoms): 83 to 303 s each on 8 vCPUs (AMD EPYC, Intel Xeon).", "ωB97X-D3(BJ) relaxations and vibrations, and single points in four functionals, in PySCF (3 atoms): 40 s on 4 vCPUs (AMD EPYC).", "search for a reaction's path, with the learned potential OrbMol-v2, 2 runs (8 atoms): 96 to 169 s each on 16 vCPUs (Intel Xeon).", "ωB97X-D3(BJ) saddle search and vibrations, and single points in four functionals, in PySCF (8 atoms): 842 s on 8 vCPUs (AMD EPYC).", "CCSD(T) in a triple-zeta basis, and MP2 in that and a quadruple-zeta one, in PySCF, 2 runs (8 atoms): 590 to 637 s each on 16 vCPUs (AMD EPYC, Intel Xeon).", "CCSD(T) in a triple-zeta basis, and MP2 in that and a quadruple-zeta one, in PySCF, 2 runs (3 to 5 atoms): 43 to 143 s each on 4 vCPUs (AMD EPYC)."]}